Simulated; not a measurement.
{"material": "F-43m InAs(100) on I-4 ZnGa₂Te₄(100)", "family": "junctions of semiconductors and insulators", "design": {"substrate": "ZnGa2Te4", "film": "InAs", "fit": 1}, "method": "One abrupt interface between two stoichiometric slabs in vacuum, at 0 K, with the film strained to the substrate. Indices are on the axes of each space group's standard setting. Each crystal was relaxed beforehand in r²SCAN+rVV10 in VASP. The learned potential PET-MAD ranked its faces and endings, and with D3 chose the arrangement, and but for magnetic metals and some other magnets set the film's thinning and inner displacements and each slab's far face, which DFT holds as they are. r²SCAN+rVV10 in our DFT code (PAW, 480 eV, dipole correction) relaxed up to 6 Å on each side of the interface, and the same atoms of each slab alone, for up to three pairs of endings. The values are those of the pair with the highest work of separation less the cost of its two cuts, which is the potential's less what the bare slabs gain in DFT. Band edges are those of the unstrained bulk crystals in HSE06, plus any spin–orbit shift from r²SCAN in VASP, lined up by the atoms' potentials in each slab's middle, and followed to the interface along any field there.", "check_against_measurements": {"summary": "The valence offsets were compared with published measurements on 103 pairs, whatever face was measured, and the conduction offsets on 40, many of them derived from measured gaps. They were 0.91 and 0.93 eV off (root mean square). Half of the valence offsets were within 0.38 eV, but 19 missed by over 1 eV, and the worst by 3.9 eV. Sorted afterwards, those with a face that is said to be made neutral by a partly filled plane, or with a warning of a field, did no better than predicting no change, and those with a gap of over 6 eV were about 1.2 eV off. The work and the dipole are unchecked. About a fifth of the library was added after this comparison: most of its magnets, ordered alloys and semimetals, every crystal of over 24 atoms, and those with Pr, Nd or a noble gas.", "properties": {"valence offset": {"bar": "missed, with a mean error in a change of 0.92 eV, against a bar of 0.35 and 1.76 for predicting no change", "least_change_taken_as_resolved": "0.95 eV"}, "conduction offset": {"bar": "missed, with a mean error in a change of 0.70 eV, against a bar of 0.35 and 1.42 for predicting no change", "least_change_taken_as_resolved": "0.95 eV"}}}, "known_limit": "Our DFT code often warns that a k-mesh, which is shifted off Γ, lacks the crystal's symmetry. For 107 bulk crystals with that warning, the HSE06 gaps were within 0.1 eV of VASP's. Its effect on the slabs is untested.", "warnings": ["Nothing tests how far the two crystals would react in time, or whether this interface could be grown. Other faces, endings or oxygen contents can give very different values."], "caution": "Some of these results are doubtful; see the notes after them.", "substrate": {"formula": "ZnGa2Te4", "space_group": "I-4", "lattice_lengths_A": [5.977, 5.977, 11.822], "face": "(100)", "cells_in_the_ending": 1, "outer_planes_before_relaxing": "Te₂, ZnGa₂ at 1.6 Å, Te₄ at 3.1 Å (the cut goes through a plane of Te₄, and leaves it partly filled, with Te₂)", "on_the_relaxed_bare_face": "each element's outermost atom lies at a depth of 0.0 Å for Te, 1.5 Å for Ga and 2.0 Å for Zn", "hse06_gap_eV": 1.54, "r2scan_rvv10_gap_without_spin_orbit_coupling_eV": 1.39, "spin_orbit_coupling_included": true, "bare_ionisation_energy_eV": 5.7, "bare_electron_affinity_eV": 4.16}, "film": {"formula": "InAs", "space_group": "F-43m", "lattice_lengths_A": [6.088, 6.088, 6.088], "face": "(100)", "cells_in_the_ending": 2, "outer_planes_before_relaxing": "As, In₂ at 1.5 Å", "on_the_relaxed_bare_face": "each element's outermost atom lies at a depth of 0.0 Å for As and 1.5 Å for In", "note": "The lattice lengths are the unstrained crystal's, and the bare levels the strained film's.", "hse06_gap_eV": 0.29, "r2scan_rvv10_gap_without_spin_orbit_coupling_eV": 0.12, "spin_orbit_coupling_included": true, "bare_ionisation_energy_eV": 5.11, "bare_electron_affinity_eV": 4.82}, "fit": "4 cells of InAs(100) on 1 of ZnGa₂Te₄(100), with [010] along [010], in 70.7 Å² and 120 atoms; the film is strained by −1.8% and −2.9% in the plane and +2.9% along its normal", "values": {"valence_offset_eV": -0.03, "conduction_offset_eV": -1.27, "work_of_separation_J_per_m2": 1.16, "shortest_distance_across_A": 2.39, "interface_dipole_eV": -0.62, "alignment": "between types I and II, as the two valence edges are nearly level"}, "standard_errors": {}, "definitions": {"valence_offset_eV": "The film's valence edge less the substrate's.", "conduction_offset_eV": "The film's conduction edge less the substrate's.", "work_of_separation_J_per_m2": "The energy to part the interface into two relaxed slabs, with the film still strained.", "shortest_distance_across_A": "The shortest distance between an atom of the substrate and one of the film.", "interface_dipole_eV": "How far joining raises the film's levels against the substrate's, from where a common vacuum level puts them."}, "search": ["the learned potential PET-MAD, with D3's dispersion, relaxed 32 placings of 2 pairs of endings, and has a work of separation of 1.19 J/m² for this one", "ZnGa₂Te₄ ends, before relaxing and in one cell of its face, in Te₂, ZnGa₂ at 1.6 Å, Te₄ at 3.1 Å (the cut goes through a plane of Te₄, and leaves it partly filled, with Te₂)", "InAs(100) is made neutral by a partly filled outer plane, and ends, before relaxing and in 2 cells of its face, in As, In₂ at 1.5 Å"], "other_endings": ["in the same DFT with InAs ending in In, As₂ at 1.5 Å, which ranks 0.43 J/m² behind: valence offset +0.46 eV, conduction offset −0.79 eV, dipole −0.57 eV and work of separation 0.36 J/m², with a bare ionisation energy of 4.67 eV for InAs and In–Ga nearest across (its joined cell's furthest atom, of In, moved 0.98 Å; less sure, for a rearranged bare slab)"], "bonding": "shortest distance across 2.39 Å (As–Zn, the film's atom first); contacts within 1.17 times their covalent radii and 0.7 Å of both atoms' shortest: As–Zn 1.4 per nm² at 2.39 Å, As–Ga 1.4 per nm² at 2.40 Å, In–Te 5.7 per nm² at 2.81–2.93 Å", "structure": {"cell_A": [[5.977, 0.0, 0.0], [0.0, 11.822, 0.0], [0.0, 0.0, 64.0]], "symbols": "Te Te Zn Ga Ga Te Te Te Te Zn Ga Ga Te Te Te Te Zn Ga Ga Te Te Te Te Zn Ga Ga Te Te Te Te Zn Ga Ga Te Te Te Te Zn Ga Ga Te Te Te Te Zn Ga Ga Te Te Te Te Zn Ga Ga Te Te As In In As As In In As As In In As As In In As As In In As As In In As As In In As As In In As As In In As As In In As As In In As As In In As As In In As As In In As As In In As As In In As", "substrate_atoms": 56, "positions_from_the_learned_potential_A": [[4.54, 7.31, 7.25], [1.43, 10.42, 7.34], [3.37, 6.39, 9.27], [2.61, 11.37, 9.34], [5.94, 8.8, 8.75], [1.42, 1.61, 10.34], [4.58, 4.33, 10.36], [4.48, 10.18, 10.6], [1.5, 7.57, 10.6], [0.01, 0.04, 11.98], [0.01, 5.9, 11.97], [3.0, 2.97, 11.98], [4.4, 7.49, 13.37], [1.6, 10.25, 13.39], [1.39, 4.33, 13.56], [4.57, 1.58, 13.57], [2.99, 5.91, 14.97], [2.99, 11.82, 14.97], [5.98, 8.87, 14.97], [1.41, 1.58, 16.36], [4.58, 4.33, 16.38], [4.38, 10.25, 16.55], [1.58, 7.49, 16.56], [5.98, 11.82, 17.96], [5.98, 5.91, 17.96], [2.99, 2.96, 17.96], [4.4, 7.49, 19.35], [1.6, 10.25, 19.36], [1.39, 4.33, 19.54], [4.57, 1.58, 19.55], [2.99, 5.91, 20.94], [2.99, 11.82, 20.94], [5.98, 8.87, 20.94], [1.41, 1.58, 22.34], [4.58, 4.33, 22.35], [4.38, 10.25, 22.52], [1.58, 7.49, 22.54], [5.98, 11.82, 23.93], [5.98, 5.91, 23.93], [2.99, 2.96, 23.93], [4.4, 7.49, 25.33], [1.6, 10.25, 25.34], [1.39, 4.33, 25.51], [4.57, 1.58, 25.53], [2.96, 5.93, 26.91], [3.02, 11.8, 26.91], [0.0, 8.87, 26.92], [1.39, 1.55, 28.28], [4.62, 4.38, 28.29], [4.4, 10.25, 28.51], [1.56, 7.48, 28.52], [0.27, 11.59, 29.93], [5.74, 6.13, 29.95], [3.03, 2.94, 29.77], [1.5, 4.5, 31.32], [4.51, 1.38, 31.32], [4.48, 1.49, 56.75], [3.33, 8.54, 54.81], [5.64, 0.34, 54.82], [1.49, 1.48, 53.32], [4.48, 10.35, 53.31], [0.01, 2.98, 51.72], [2.97, 11.82, 51.72], [4.48, 1.48, 50.16], [1.49, 10.35, 50.16], [2.99, 2.96, 48.6], [5.98, 0.0, 48.6], [1.49, 1.48, 47.03], [4.48, 10.35, 47.03], [5.98, 8.87, 45.46], [2.99, 0.0, 45.46], [4.48, 1.48, 43.9], [1.49, 10.35, 43.9], [2.99, 2.96, 42.33], [5.98, 0.0, 42.33], [1.49, 1.48, 40.77], [4.48, 10.35, 40.77], [5.98, 8.87, 39.2], [2.99, 0.0, 39.2], [4.48, 1.48, 37.63], [1.49, 10.35, 37.63], [2.99, 8.87, 36.06], [5.92, 11.78, 36.08], [1.53, 1.43, 34.56], [4.5, 10.3, 34.47], [5.95, 2.94, 33.16], [2.74, 11.56, 32.99], [1.67, 10.12, 31.18], [4.48, 7.4, 56.75], [3.33, 2.63, 54.81], [5.64, 6.25, 54.82], [1.49, 7.39, 53.32], [4.48, 4.44, 53.31], [0.01, 8.89, 51.72], [2.97, 5.9, 51.72], [4.48, 7.39, 50.16], [1.49, 4.44, 50.16], [2.99, 8.87, 48.6], [5.98, 5.91, 48.6], [1.49, 7.39, 47.03], [4.48, 4.44, 47.03], [5.98, 2.96, 45.46], [2.99, 5.91, 45.46], [4.48, 7.39, 43.9], [1.49, 4.44, 43.9], [2.99, 8.87, 42.33], [5.98, 5.91, 42.33], [1.49, 7.39, 40.77], [4.48, 4.44, 40.77], [5.98, 2.96, 39.2], [2.99, 5.91, 39.2], [4.48, 7.39, 37.63], [1.49, 4.44, 37.63], [2.99, 2.96, 36.1], [0.05, 5.96, 36.08], [1.46, 7.45, 34.46], [4.45, 4.5, 34.56], [0.01, 8.9, 32.75], [3.22, 6.19, 32.99], [4.32, 7.62, 31.16]], "relaxed_positions_A": [[4.54, 7.31, 7.25], [1.43, 10.42, 7.34], [3.37, 6.39, 9.27], [2.61, 11.37, 9.34], [5.94, 8.8, 8.75], [1.42, 1.61, 10.34], [4.58, 4.33, 10.36], [4.48, 10.18, 10.6], [1.5, 7.57, 10.6], [0.01, 0.04, 11.98], [0.01, 5.9, 11.97], [3.0, 2.97, 11.98], [4.4, 7.49, 13.37], [1.6, 10.25, 13.39], [1.39, 4.33, 13.56], [4.57, 1.58, 13.57], [2.99, 5.91, 14.97], [2.99, 11.82, 14.97], [5.98, 8.87, 14.97], [1.41, 1.58, 16.36], [4.58, 4.33, 16.38], [4.38, 10.25, 16.55], [1.58, 7.49, 16.56], [5.98, 11.82, 17.96], [5.98, 5.91, 17.96], [2.99, 2.96, 17.96], [4.4, 7.49, 19.35], [1.6, 10.25, 19.36], [1.39, 4.33, 19.54], [4.57, 1.58, 19.55], [2.99, 5.91, 20.94], [2.99, 11.82, 20.94], [5.98, 8.87, 20.94], [1.41, 1.58, 22.34], [4.58, 4.33, 22.35], [4.38, 10.25, 22.52], [1.58, 7.49, 22.54], [5.98, 11.82, 23.93], [5.98, 5.91, 23.93], [2.99, 2.96, 23.93], [4.4, 7.49, 25.33], [1.6, 10.25, 25.34], [1.39, 4.33, 25.51], [4.57, 1.58, 25.53], [2.95, 5.94, 26.92], [3.02, 11.8, 26.92], [-0.0, 8.87, 26.92], [1.4, 1.54, 28.3], [4.61, 4.39, 28.31], [4.4, 10.24, 28.52], [1.55, 7.49, 28.54], [0.29, 11.57, 29.94], [5.72, 6.15, 29.95], [3.03, 2.94, 29.77], [1.5, 4.5, 31.33], [4.5, 1.38, 31.33], [4.48, 1.49, 56.76], [3.33, 8.54, 54.82], [5.64, 0.34, 54.83], [1.49, 1.49, 53.33], [4.48, 10.36, 53.32], [0.01, 2.98, 51.73], [2.97, 11.82, 51.73], [4.48, 1.48, 50.17], [1.49, 10.35, 50.17], [2.99, 2.96, 48.61], [5.98, 0.01, 48.61], [1.49, 1.48, 47.04], [4.48, 10.35, 47.04], [5.98, 8.87, 45.47], [2.99, 0.01, 45.47], [4.48, 1.48, 43.91], [1.49, 10.35, 43.91], [2.99, 2.96, 42.34], [5.98, 0.01, 42.34], [1.49, 1.48, 40.78], [4.48, 10.35, 40.78], [5.98, 8.87, 39.21], [2.99, 0.01, 39.21], [4.48, 1.48, 37.64], [1.49, 10.35, 37.64], [2.99, 8.87, 36.06], [5.93, 11.78, 36.08], [1.52, 1.43, 34.57], [4.51, 10.31, 34.47], [5.95, 2.94, 33.16], [2.74, 11.56, 32.98], [1.71, 10.09, 31.17], [4.48, 7.4, 56.76], [3.33, 2.63, 54.82], [5.64, 6.25, 54.83], [1.49, 7.4, 53.33], [4.48, 4.44, 53.32], [0.01, 8.89, 51.73], [2.97, 5.91, 51.73], [4.48, 7.4, 50.17], [1.49, 4.44, 50.17], [2.99, 8.87, 48.61], [5.98, 5.92, 48.61], [1.49, 7.4, 47.04], [4.48, 4.44, 47.04], [5.98, 2.96, 45.47], [2.99, 5.92, 45.47], [4.48, 7.4, 43.91], [1.49, 4.44, 43.91], [2.99, 8.87, 42.34], [5.98, 5.92, 42.34], [1.49, 7.4, 40.78], [4.48, 4.44, 40.78], [5.98, 2.96, 39.21], [2.99, 5.92, 39.21], [4.48, 7.4, 37.64], [1.49, 4.44, 37.64], [2.99, 2.96, 36.11], [0.05, 5.96, 36.09], [1.45, 7.45, 34.47], [4.45, 4.5, 34.57], [0.01, 8.91, 32.74], [3.21, 6.19, 33.0], [4.29, 7.64, 31.17]], "largest_force_eV_per_A": 0.014}, "notes_on_the_results": {"warnings": ["ZnGa₂Te₄'s bare levels, and so the dipole, are those of its partly filled plane, and may be far from a real surface's. So may the line-up, where the crystals hardly bond.", "InAs's bare levels, and so the dipole, are those of its partly filled plane, and may be far from a real surface's. So may the line-up, where the crystals hardly bond.", "r²SCAN all but closes InAs's gap, so its edges are less sure.", "The joined cell has rearranged, moving an atom of As in InAs by 4.5 Å, and another search could end elsewhere.", "Alone, the slab of InAs has rearranged, moving an atom of As by 4.4 Å, much as in the joined cell. Its bare levels are that slab's, and the work is measured against it."]}, "run_times": ["structure search with the learned potential PET-MAD and D3 (120 atoms): 354 s on 16 vCPUs (AMD EPYC).", "r²SCAN+rVV10 potentials and edges of a bulk crystal in our DFT code, 2 runs (2 to 7 atoms): 4 to 7 s each on 16 vCPUs (AMD EPYC).", "HSE06 band edges of a bulk crystal in our DFT code, 2 runs (2 to 7 atoms): 6 to 13 s each on 16 vCPUs (AMD EPYC).", "r²SCAN+rVV10 relaxation of a slab in our DFT code, 5 runs (56 to 120 atoms): 111 to 737 s each on 16 vCPUs (AMD EPYC).", "r²SCAN+rVV10 single point of a slab in our DFT code, 5 runs (56 to 120 atoms): 51 to 554 s each on 16 vCPUs (AMD EPYC, Intel Xeon)."]}